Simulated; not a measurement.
{"series": "Selective deposition: each precursor on a layer of hexyne [3-hexyne] on bare C54-TiSi₂(001)", "what_changes": "the precursor", "about": "These values are gathered from the members' own records, and the series may have further members that aren't given here. A pair of members is compared in the methods that have both. The methods disagree on it if two put it in opposite orders, each by more than any stated margin, and it's otherwise too close to tell if one is within that margin. Signs are counted likewise. A percentage is null where the mean size is within the margin. Agreement between methods doesn't show that they're right.", "quantities": [{"quantity": "the whole precursor's adsorption energy on the full layer, in eV", "methods_and_checks": ["Plane-wave PAW DFT on slabs in the DFT code. Learned potentials proposed the structures, r²SCAN+rVV10 converged them, and any other method is a single point on those. Energies have no zero-point terms. Each member has the fastest of its searched reactions, by transition-state theory at 250 °C and 10 Pa, so the sort can change along the series. A product can fall back until its by-product leaves, or until a further step uses it up, which is assumed to take a second. An H atom that splits off an arriving molecule on a metal is assumed not to return. The layer is one packing in a small periodic cell, on an ideal slab, and a missing molecule repeats in every cell. A real layer has a range of gaps, and boundaries and dirt, and can spread aside to make room. A co-reactant can also change it, as by hydrolysing a silane's remaining ligands. So these numbers don't say whether a real film grows. No barrier in a layer has been checked against a measurement. Forty cases on layers were searched again, from another seed and with twice the effort. In r²SCAN+rVV10, 76 bound states moved by 0.06 eV on average (5% of the binding), and three were lower by 0.2 to 0.9 eV. 126 reactions' tops moved by 0.15 eV (13% of their mean distance from the gas's level): 12 were lower by 0.2 to 1.3 eV, and 14 higher by 0.2 to 1.0. So the fastest rate at 250 °C moved over a hundredfold on 17 of 75 faces. Both searches share their potentials and their rules for sites, and can miss the same path. These are calculated steps on ideal slabs, and no forecast of whether or where a film grows, even where the methods agree. A rule that we built on such steps called 22 of 50 published cases of selective deposition rightly (44%), where always saying “no selectivity” gets 25."], "members": [{"member": "HfCl₄ [hafnium tetrachloride]", "r²SCAN+rVV10": -0.45, "rev-vdW-DF2": -0.37, "optB88-vdW": -0.55}, {"member": "MoO₂Cl₂ [dichlorodioxomolybdenum]", "r²SCAN+rVV10": -3.19, "rev-vdW-DF2": -2.79, "optB88-vdW": -2.95}, {"member": "Ru(tmm)(CO)₃ [tricarbonyl(trimethylenemethane)ruthenium]", "r²SCAN+rVV10": -0.43, "rev-vdW-DF2": -0.32, "optB88-vdW": -0.53}]}, {"quantity": "the energy of the fastest reaction's top on the full layer, from the reactants, in eV", "methods_and_checks": ["Plane-wave PAW DFT on slabs in the DFT code. Learned potentials proposed the structures, r²SCAN+rVV10 converged them, and any other method is a single point on those. Energies have no zero-point terms. Each member has the fastest of its searched reactions, by transition-state theory at 250 °C and 10 Pa, so the sort can change along the series. A product can fall back until its by-product leaves, or until a further step uses it up, which is assumed to take a second. An H atom that splits off an arriving molecule on a metal is assumed not to return. The layer is one packing in a small periodic cell, on an ideal slab, and a missing molecule repeats in every cell. A real layer has a range of gaps, and boundaries and dirt, and can spread aside to make room. A co-reactant can also change it, as by hydrolysing a silane's remaining ligands. So these numbers don't say whether a real film grows. No barrier in a layer has been checked against a measurement. Forty cases on layers were searched again, from another seed and with twice the effort. In r²SCAN+rVV10, 76 bound states moved by 0.06 eV on average (5% of the binding), and three were lower by 0.2 to 0.9 eV. 126 reactions' tops moved by 0.15 eV (13% of their mean distance from the gas's level): 12 were lower by 0.2 to 1.3 eV, and 14 higher by 0.2 to 1.0. So the fastest rate at 250 °C moved over a hundredfold on 17 of 75 faces. Both searches share their potentials and their rules for sites, and can miss the same path. These are calculated steps on ideal slabs, and no forecast of whether or where a film grows, even where the methods agree. A rule that we built on such steps called 22 of 50 published cases of selective deposition rightly (44%), where always saying “no selectivity” gets 25."], "members": [{"member": "HfCl₄ [hafnium tetrachloride]", "note": "HfCl₄ → HfCl₃* + Cl*. Somewhere on its path other bonds changed too, or an inhibitor was pushed up.", "r²SCAN+rVV10": 0.75, "rev-vdW-DF2": 0.87, "optB88-vdW": 0.78}, {"member": "MoCl₅ [molybdenum pentachloride]", "note": "No further reaction was searched, since in the learned potential the precursor reacts freely with the face itself. The products of scission of its Mo–Cl bond didn't keep their bonds as DFT relaxed them."}, {"member": "MoO₂Cl₂ [dichlorodioxomolybdenum]", "note": "MoO₂Cl₂ → MoOCl₂* + O*. Its top is a constrained structure, and no saddle. The single point of the reaction's top lies 0.14 eV below the run that made its structure, so the two are probably in different electronic states.", "r²SCAN+rVV10": -2.31, "rev-vdW-DF2": -1.85, "optB88-vdW": -2.03}, {"member": "Ru(tmm)(CO)₃ [tricarbonyl(trimethylenemethane)ruthenium]", "note": "Ru(tmm)(CO)₃ → Ru(tmm)(CO)₂* + CO*.", "r²SCAN+rVV10": 0.99, "rev-vdW-DF2": 1.12, "optB88-vdW": 0.86}]}, {"quantity": "the whole precursor's adsorption energy on the layer with one molecule missing, in eV", "methods_and_checks": ["Plane-wave PAW DFT on slabs in the DFT code. Learned potentials proposed the structures, r²SCAN+rVV10 converged them, and any other method is a single point on those. Energies have no zero-point terms. Each member has the fastest of its searched reactions, by transition-state theory at 250 °C and 10 Pa, so the sort can change along the series. A product can fall back until its by-product leaves, or until a further step uses it up, which is assumed to take a second. An H atom that splits off an arriving molecule on a metal is assumed not to return. The layer is one packing in a small periodic cell, on an ideal slab, and a missing molecule repeats in every cell. A real layer has a range of gaps, and boundaries and dirt, and can spread aside to make room. A co-reactant can also change it, as by hydrolysing a silane's remaining ligands. So these numbers don't say whether a real film grows. No barrier in a layer has been checked against a measurement. Forty cases on layers were searched again, from another seed and with twice the effort. In r²SCAN+rVV10, 76 bound states moved by 0.06 eV on average (5% of the binding), and three were lower by 0.2 to 0.9 eV. 126 reactions' tops moved by 0.15 eV (13% of their mean distance from the gas's level): 12 were lower by 0.2 to 1.3 eV, and 14 higher by 0.2 to 1.0. So the fastest rate at 250 °C moved over a hundredfold on 17 of 75 faces. Both searches share their potentials and their rules for sites, and can miss the same path. These are calculated steps on ideal slabs, and no forecast of whether or where a film grows, even where the methods agree. A rule that we built on such steps called 22 of 50 published cases of selective deposition rightly (44%), where always saying “no selectivity” gets 25."], "members": [{"member": "HfCl₄ [hafnium tetrachloride]", "r²SCAN+rVV10": -3.29, "rev-vdW-DF2": -3.07, "optB88-vdW": -3.13}, {"member": "MoCl₅ [molybdenum pentachloride]", "r²SCAN+rVV10": -6.09, "rev-vdW-DF2": -5.78, "optB88-vdW": -5.81}, {"member": "MoO₂Cl₂ [dichlorodioxomolybdenum]", "r²SCAN+rVV10": -4.72, "rev-vdW-DF2": -4.39, "optB88-vdW": -4.5}, {"member": "Ru(tmm)(CO)₃ [tricarbonyl(trimethylenemethane)ruthenium]", "r²SCAN+rVV10": -1.05, "rev-vdW-DF2": -0.91, "optB88-vdW": -1.12}]}, {"quantity": "the energy of the fastest reaction's top on the layer with one molecule missing, from the reactants, in eV", "methods_and_checks": ["Plane-wave PAW DFT on slabs in the DFT code. Learned potentials proposed the structures, r²SCAN+rVV10 converged them, and any other method is a single point on those. Energies have no zero-point terms. Each member has the fastest of its searched reactions, by transition-state theory at 250 °C and 10 Pa, so the sort can change along the series. A product can fall back until its by-product leaves, or until a further step uses it up, which is assumed to take a second. An H atom that splits off an arriving molecule on a metal is assumed not to return. The layer is one packing in a small periodic cell, on an ideal slab, and a missing molecule repeats in every cell. A real layer has a range of gaps, and boundaries and dirt, and can spread aside to make room. A co-reactant can also change it, as by hydrolysing a silane's remaining ligands. So these numbers don't say whether a real film grows. No barrier in a layer has been checked against a measurement. Forty cases on layers were searched again, from another seed and with twice the effort. In r²SCAN+rVV10, 76 bound states moved by 0.06 eV on average (5% of the binding), and three were lower by 0.2 to 0.9 eV. 126 reactions' tops moved by 0.15 eV (13% of their mean distance from the gas's level): 12 were lower by 0.2 to 1.3 eV, and 14 higher by 0.2 to 1.0. So the fastest rate at 250 °C moved over a hundredfold on 17 of 75 faces. Both searches share their potentials and their rules for sites, and can miss the same path. These are calculated steps on ideal slabs, and no forecast of whether or where a film grows, even where the methods agree. A rule that we built on such steps called 22 of 50 published cases of selective deposition rightly (44%), where always saying “no selectivity” gets 25."], "members": [{"member": "HfCl₄ [hafnium tetrachloride]", "note": "HfCl₄ → HfCl₃* + Cl*. Its top is a constrained structure, and no saddle.", "r²SCAN+rVV10": -2.33, "rev-vdW-DF2": -2.17, "optB88-vdW": -2.27}, {"member": "MoCl₅ [molybdenum pentachloride]", "note": "No further reaction was searched, since in the learned potential the precursor reacts freely with the face itself. The products of scission of its Mo–Cl bond didn't keep their bonds as DFT relaxed them."}, {"member": "MoO₂Cl₂ [dichlorodioxomolybdenum]", "note": "MoO₂Cl₂ → MoO₂Cl* + Cl*.", "r²SCAN+rVV10": -3.36, "rev-vdW-DF2": -3.18, "optB88-vdW": -3.27}, {"member": "Ru(tmm)(CO)₃ [tricarbonyl(trimethylenemethane)ruthenium]", "note": "Ru(tmm)(CO)₃ → Ru(tmm)(CO)₂* + CO*. Somewhere on its path other bonds changed too, or an inhibitor was pushed up.", "r²SCAN+rVV10": -1.14, "rev-vdW-DF2": -1.05, "optB88-vdW": -1.23}]}]}